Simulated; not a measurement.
{"subject": "Diffusion of Sn along the (11-22)[1-100] symmetric tilt boundary of Ru (hcp)", "series": ["Solutes and the host's own atoms diffusing along the (11-22)[1-100] symmetric tilt boundary of Ru (hcp), in which the moving element changes", "Diffusion of Sn along grain boundaries of Ru (hcp), in which the boundary changes", "Diffusion of Sn along the (11-22)[1-100] symmetric tilt boundary of metals, in which the host changes"], "method": "Plane-wave PAW r²SCAN, at a cutoff of 450 eV, with no spin–orbit coupling, zero-point energy, tunnelling or entropy. The periodic cell has 176 sites and one defect, 10.1 Å from its images. Its size is fixed, as are the atoms at its second boundary, 12.7 Å away. The perfect crystal's cell has 96 sites, and meshes that are about as dense. A learned potential proposed the defect's forms and the hops between them, some of several atoms at once, within about 4.5 Å of the boundary. An optimiser of ours then relaxed on r²SCAN's forces the forms that might be lowest, and the forms and saddles of the lowest routes, aiming at 0.03 eV/Å, on 4 k-points and with a Gaussian smearing of 0.25 eV. Those runs had no spin. It passed by those of the host's hops that the potential, corrected by the case's DFT results, put about 0.3 eV or more under their route's top. Hops in which atoms pass from site to site in a ring round the cell were left out. Each relaxed hop was traced from end to end, in steps that move no atom by more than about 1 Å, so a short one may have no points but its ends and its top. No frequencies were calculated. Each energy is a single point on 25 k-points, with a search for lower electronic states, extrapolated from a smearing of 0.15 eV. There the program solves a few k-points and interpolates to the rest, and the search's trials take a coarser mesh. The other methods are such single points on r²SCAN's deciding structures, on 25 k-points, scaled to their own volume of Ru: PBEsol (360 eV, lengths × 0.9954) and RPBE (360 eV, lengths × 1.0116). Lengths, charges and moments are r²SCAN's. A route is a chain of hops that carries Sn on without end, at least partly along the named direction, and its migration barrier is its highest point over that defect's lowest form. A guest and its vacancy or extra atom travel together, within about half the cell's width, so routes on which they part are left out. Each activation energy counts from the lowest state in its own cell, so where the boundary binds the mover it can have a higher one than the crystal and still carry more. An activation energy adds the cost of forming that defect from the lowest state of Sn in the same cell, with the host's atoms taken from or given to the perfect crystal.", "known_errors": "In random cases without a gap, a second search, twice as hard and on another potential, changed the easiest direction's value by 0.03 eV on average (2% of the mean value), and by over 0.1 eV in 4 of 32, and the other direction's by 0.02 eV on average (1% of the mean value), and by over 0.1 eV in 3 of 32. In tests, mostly of metals' grain boundaries, a new search in a cell of about twice the area changed the easiest direction's value by 0.15 eV on average (8% of the mean value), and by over 0.1 eV in 7 of 12, and the other direction's by 0.13 eV on average (6% of the mean value), and by over 0.1 eV in 3 of 11. One ordered boundary or interface at 0 K isn't a real one, which is more disordered and has many routes.", "lab_check": "This sort missed its lab check, of activation energies in metals. Differences between guests in one metal were off by 0.41 eV, or 148% of their measured size. Differences between metals' self-diffusion were off by 0.50 eV, or 54% of their measured size. Most guests' measurements are of the triple product, which includes segregation, and were compared with the route's top over the guest in the perfect crystal. The median of three of our higher-energy boundaries stood for a polycrystal. Each was taken in its easiest direction, though a real polycrystal needs the harder ones too.", "clean_boundary": {"method": "r²SCAN", "crystal": "hcp", "disorientation_deg": 64.8, "energy_J_m2": 0.768, "excess_volume_A": 0.13, "work_of_separation_J_m2": 6.07, "roomiest_hole_radius_A": 2.03, "roomiest_hole_radius_in_the_bulk_A": 1.89, "repeat_in_coincidence_cells": 1, "found_by": "A search of 2,347 trials on interatomic potentials, ranked by the learned PET-MAD, varied the grains' slide, the boundary's number of atoms and its repeat, at the crystal's composition. r²SCAN relaxed the lowest candidates, and this is the lowest of those that ended soundly, or the simplest that ties with it."}, "in_the_perfect_crystal": [{"defect": "Sn on a site", "searched": {"PET-MAD": {"starts": 5, "forms": 1}, "r²SCAN": {"forms": 1}}, "forms": [{"form": "A", "Sn": {"neighbours_A": {"Ru": [2.72, 2.72, 2.72, 2.72, 2.72, 2.72, 2.76, 2.76, 2.76, 2.76, 2.76, 2.77]}, "next_atom_beyond_those_A": 3.78, "Voronoi_volume_A3": 14.5, "from_the_nearest_Ru_site_A": 0.0, "Bader_charge_e": 0.64}, "over_the_lowest_form_eV": {"r²SCAN": 0.0}}], "lowest_form_over_the_lowest_state_of_Sn_here_eV": {"r²SCAN": 0.0, "PBEsol": 0.0, "RPBE": 0.0}}, {"defect": "Sn in place of Ru, with one Ru vacancy", "searched": {"PET-MAD": {"starts": 40, "forms": 8, "paths": 30}, "r²SCAN": {"forms": 3, "paths": 3, "further_tops_looked_at": 3}}, "forms": [{"form": "A", "Sn": {"neighbours_A": {"Ru": [2.66, 2.66, 2.69, 2.69, 2.76, 2.76, 2.77, 2.82, 2.82, 2.83, 2.83]}, "next_atom_beyond_those_A": 3.67, "Voronoi_volume_A3": 16.1, "from_the_nearest_Ru_site_A": 0.16, "Bader_charge_e": 0.6}, "emptiest_Ru_site_before_it_was_emptied": {"neighbours_A": {"Ru": [2.64, 2.64, 2.64, 2.64, 2.64, 2.64, 2.7, 2.7, 2.7, 2.7, 2.7, 2.7]}, "next_atom_beyond_those_A": 3.78, "Voronoi_volume_A3": 13.5}, "nearest_atom_to_that_site_now_A": 2.48, "Sn_to_that_A": 2.48, "over_the_lowest_form_eV": {"r²SCAN": 0.0}}, {"form": "B", "Sn": {"neighbours_A": {"Ru": [2.68, 2.68, 2.7, 2.71, 2.71, 2.73, 2.77, 2.77, 2.81, 2.82, 2.9]}, "next_atom_beyond_those_A": 3.67, "Voronoi_volume_A3": 16.0, "from_the_nearest_Ru_site_A": 0.13, "Bader_charge_e": 0.59}, "emptiest_Ru_site_before_it_was_emptied": {"neighbours_A": {"Ru": [2.64, 2.64, 2.64, 2.64, 2.64, 2.64, 2.7, 2.7, 2.7, 2.7, 2.7, 2.7]}, "next_atom_beyond_those_A": 3.78, "Voronoi_volume_A3": 13.5}, "nearest_atom_to_that_site_now_A": 2.57, "Sn_to_that_A": 2.57, "over_the_lowest_form_eV": {"r²SCAN": 0.1}}], "lowest_form_over_the_lowest_state_of_Sn_here_eV": {"r²SCAN": 2.25, "PBEsol": 2.44, "RPBE": 2.1}, "main_hops": [{"hop": 1, "between_forms": ["B", "B"], "atoms_that_move_A": [["Sn", 2.44]], "Sn_at_the_top": {"neighbours_A": {"Ru": [2.46, 2.52, 2.52, 2.59, 2.9, 2.9, 2.91, 2.91]}, "next_atom_beyond_those_A": 3.49, "Voronoi_volume_A3": 17.8, "Bader_charge_e": 0.67}, "top_over_its_two_ends_eV": {"r²SCAN": [0.96, 0.96]}, "top_over_the_lowest_form_eV": {"r²SCAN": 1.06}}, {"hop": 2, "between_forms": ["B", "one that isn't listed"], "atoms_that_move_A": [["Ru", 2.6]], "Ru_at_the_top": {"neighbours_A": {"Ru": [2.38, 2.44, 2.44, 2.54, 2.79, 2.79, 2.84, 2.84]}, "next_atom_beyond_those_A": 3.42, "Voronoi_volume_A3": 16.8, "Bader_charge_e": 0.08}, "top_over_the_lowest_form_eV": {"r²SCAN": 2.52}}, {"hop": 3, "between_forms": ["B", "B"], "atoms_that_move_A": [["Ru", 2.8]], "Ru_at_the_top": {"neighbours_A": {"Ru": [2.35, 2.48, 2.48, 2.79, 2.79, 2.79, 2.79], "Sn": [2.63]}, "next_atom_beyond_those_A": 3.43, "Voronoi_volume_A3": 16.9, "Bader_charge_e": -0.01}, "top_over_its_two_ends_eV": {"r²SCAN": [2.44, 2.44]}, "top_over_the_lowest_form_eV": {"r²SCAN": 2.53}}], "lowest_route_in_any_direction": {"hops_in_a_repeat": 5, "repeat_A": 2.7, "highest_hop": 3, "migration_barrier_eV": {"r²SCAN": 2.53, "PBEsol": 2.62, "RPBE": 2.34}}}, {"defect": "Sn as an interstitial, or on a site beside an interstitial Ru atom", "not_calculated": "The learned potential put this defect's forms, and any routes that it found, over 1 eV above another's."}], "at_the_boundary": [{"defect": "Sn on a site", "searched": {"PET-MAD": {"starts": 20, "forms": 4}, "r²SCAN": {"forms": 3}}, "forms": [{"form": "A", "Sn": {"height_A": 0.0, "neighbours_A": {"Ru": [2.68, 2.76, 2.76, 2.77, 2.77, 2.77, 2.77, 2.78, 2.78, 2.78, 2.83, 2.83]}, "next_atom_beyond_those_A": 3.74, "Voronoi_volume_A3": 15.3, "from_the_nearest_Ru_site_A": 0.09, "Bader_charge_e": 0.61}, "over_the_lowest_form_eV": {"r²SCAN": 0.0}}], "lowest_form_over_the_lowest_state_of_Sn_here_eV": {"r²SCAN": 0.0, "PBEsol": 0.0, "RPBE": 0.0}}, {"defect": "Sn in place of Ru, with one Ru vacancy", "searched": {"PET-MAD": {"starts": 164, "forms": 133, "paths": 432}, "r²SCAN": {"forms": 13, "paths": 10, "further_tops_looked_at": 5}}, "forms": [{"form": "A", "Sn": {"height_A": 0.83, "neighbours_A": {"Ru": [2.63, 2.65, 2.71, 2.71, 2.74, 2.84, 2.86, 2.96, 2.96, 3.07]}, "next_atom_beyond_those_A": 3.33, "Voronoi_volume_A3": 17.8, "from_the_nearest_Ru_site_A": 0.43, "Bader_charge_e": 0.61}, "emptiest_Ru_site_before_it_was_emptied": {"height_A": 1.25, "neighbours_A": {"Ru": [2.5, 2.61, 2.63, 2.65, 2.65, 2.67, 2.67, 2.67, 2.68, 2.75, 2.76]}, "next_atom_beyond_those_A": 3.64, "Voronoi_volume_A3": 13.8}, "nearest_atom_to_that_site_now_A": 2.08, "Sn_to_that_A": 2.08, "over_the_lowest_form_eV": {"r²SCAN": 0.0}}, {"form": "B", "Sn": {"height_A": 0.05, "neighbours_A": {"Ru": [2.72, 2.72, 2.73, 2.73, 2.74, 2.75, 2.78, 2.79, 2.83, 2.86, 2.89]}, "next_atom_beyond_those_A": 3.78, "Voronoi_volume_A3": 16.3, "from_the_nearest_Ru_site_A": 0.08, "Bader_charge_e": 0.56}, "emptiest_Ru_site_before_it_was_emptied": {"height_A": 1.25, "neighbours_A": {"Ru": [2.5, 2.61, 2.63, 2.65, 2.65, 2.67, 2.67, 2.67, 2.68, 2.75, 2.76]}, "next_atom_beyond_those_A": 3.64, "Voronoi_volume_A3": 13.8}, "nearest_atom_to_that_site_now_A": 2.46, "Sn_to_that_A": 2.6, "over_the_lowest_form_eV": {"r²SCAN": 0.1}}, {"form": "C", "Sn": {"height_A": 0.05, "neighbours_A": {"Ru": [2.67, 2.71, 2.75, 2.77, 2.78, 2.78, 2.79, 2.81, 2.82, 2.84, 2.85]}, "next_atom_beyond_those_A": 3.74, "Voronoi_volume_A3": 16.4, "from_the_nearest_Ru_site_A": 0.14, "Bader_charge_e": 0.55}, "emptiest_Ru_site_before_it_was_emptied": {"height_A": 1.25, "neighbours_A": {"Ru": [2.5, 2.61, 2.63, 2.65, 2.65, 2.67, 2.67, 2.67, 2.68, 2.75, 2.76]}, "next_atom_beyond_those_A": 3.64, "Voronoi_volume_A3": 13.8}, "nearest_atom_to_that_site_now_A": 2.43, "Sn_to_that_A": 2.65, "over_the_lowest_form_eV": {"r²SCAN": 0.13}}, {"form": "D", "Sn": {"height_A": 1.23, "neighbours_A": {"Ru": [2.57, 2.63, 2.64, 2.71, 2.73, 2.82, 2.86, 2.86, 2.88, 2.91]}, "next_atom_beyond_those_A": 3.39, "Voronoi_volume_A3": 16.8, "from_the_nearest_Ru_site_A": 0.25, "Bader_charge_e": 0.6}, "emptiest_Ru_site_before_it_was_emptied": {"height_A": 1.25, "neighbours_A": {"Ru": [2.5, 2.61, 2.63, 2.65, 2.65, 2.67, 2.67, 2.67, 2.68, 2.75, 2.76]}, "next_atom_beyond_those_A": 3.64, "Voronoi_volume_A3": 13.8}, "nearest_atom_to_that_site_now_A": 2.4, "Sn_to_that_A": 2.4, "over_the_lowest_form_eV": {"r²SCAN": 0.15}}, {"form": "E", "Sn": {"height_A": 1.23, "neighbours_A": {"Ru": [2.57, 2.64, 2.65, 2.69, 2.75, 2.75, 2.77, 2.87, 2.93, 2.94]}, "next_atom_beyond_those_A": 3.38, "Voronoi_volume_A3": 16.8, "from_the_nearest_Ru_site_A": 0.26, "Bader_charge_e": 0.6}, "emptiest_Ru_site_before_it_was_emptied": {"height_A": 1.25, "neighbours_A": {"Ru": [2.5, 2.61, 2.63, 2.65, 2.65, 2.67, 2.67, 2.67, 2.68, 2.75, 2.76]}, "next_atom_beyond_those_A": 3.64, "Voronoi_volume_A3": 13.8}, "nearest_atom_to_that_site_now_A": 2.39, "Sn_to_that_A": 2.39, "over_the_lowest_form_eV": {"r²SCAN": 0.16}}, {"form": "F", "Sn": {"height_A": 1.18, "neighbours_A": {"Ru": [2.57, 2.65, 2.7, 2.73, 2.74, 2.76, 2.79, 2.8, 2.82, 2.83]}, "next_atom_beyond_those_A": 3.54, "Voronoi_volume_A3": 16.5, "from_the_nearest_Ru_site_A": 0.15, "Bader_charge_e": 0.57}, "emptiest_Ru_site_before_it_was_emptied": {"height_A": 0.0, "neighbours_A": {"Ru": [2.65, 2.65, 2.67, 2.67, 2.69, 2.69, 2.73, 2.73, 2.75, 2.75, 2.76, 2.76]}, "next_atom_beyond_those_A": 3.81, "Voronoi_volume_A3": 14.2}, "nearest_atom_to_that_site_now_A": 2.52, "Sn_to_that_A": 2.52, "over_the_lowest_form_eV": {"r²SCAN": 0.59}}, {"form": "G", "Sn": {"height_A": 1.23, "neighbours_A": {"Ru": [2.58, 2.7, 2.7, 2.72, 2.73, 2.73, 2.73, 2.75, 2.76, 2.76, 2.82]}, "next_atom_beyond_those_A": 3.64, "Voronoi_volume_A3": 14.9, "from_the_nearest_Ru_site_A": 0.03, "Bader_charge_e": 0.58}, "emptiest_Ru_site_before_it_was_emptied": {"height_A": 1.25, "neighbours_A": {"Ru": [2.5, 2.61, 2.63, 2.65, 2.65, 2.67, 2.67, 2.67, 2.68, 2.75, 2.76]}, "next_atom_beyond_those_A": 3.64, "Voronoi_volume_A3": 13.8}, "nearest_atom_to_that_site_now_A": 2.28, "Sn_to_that_A": 3.62, "over_the_lowest_form_eV": {"r²SCAN": 0.78}}, {"form": "H", "Sn": {"height_A": 1.2, "neighbours_A": {"Ru": [2.58, 2.68, 2.7, 2.71, 2.72, 2.74, 2.75, 2.78, 2.8, 2.82]}, "next_atom_beyond_those_A": 3.6, "Voronoi_volume_A3": 16.3, "from_the_nearest_Ru_site_A": 0.1, "Bader_charge_e": 0.57}, "emptiest_Ru_site_before_it_was_emptied": {"height_A": 0.0, "neighbours_A": {"Ru": [2.65, 2.65, 2.67, 2.67, 2.69, 2.69, 2.73, 2.73, 2.75, 2.75, 2.76, 2.76]}, "next_atom_beyond_those_A": 3.81, "Voronoi_volume_A3": 14.2}, "nearest_atom_to_that_site_now_A": 2.62, "Sn_to_that_A": 2.66, "over_the_lowest_form_eV": {"r²SCAN": 0.8}}, {"form": "I", "Sn": {"height_A": 1.24, "neighbours_A": {"Ru": [2.57, 2.67, 2.7, 2.71, 2.73, 2.73, 2.75, 2.75, 2.76, 2.79, 2.84]}, "next_atom_beyond_those_A": 3.64, "Voronoi_volume_A3": 14.9, "from_the_nearest_Ru_site_A": 0.02, "Bader_charge_e": 0.58}, "emptiest_Ru_site_before_it_was_emptied": {"height_A": 1.25, "neighbours_A": {"Ru": [2.5, 2.61, 2.63, 2.65, 2.65, 2.67, 2.67, 2.67, 2.68, 2.75, 2.76]}, "next_atom_beyond_those_A": 3.64, "Voronoi_volume_A3": 13.8}, "nearest_atom_to_that_site_now_A": 2.37, "Sn_to_that_A": 3.63, "over_the_lowest_form_eV": {"r²SCAN": 0.92}}], "lowest_form_over_the_lowest_state_of_Sn_here_eV": {"r²SCAN": 1.8, "PBEsol": 1.93, "RPBE": 1.65}, "main_hops": [{"hop": 1, "between_forms": ["D", "E"], "atoms_that_move_A": [["Sn", 2.15]], "Sn_at_the_top": {"height_A": 1.07, "neighbours_A": {"Ru": [2.53, 2.55, 2.59, 2.63, 2.74, 2.83, 3.02, 3.05]}, "next_atom_beyond_those_A": 3.18, "Voronoi_volume_A3": 17.8, "Bader_charge_e": 0.63}, "top_over_its_two_ends_eV": {"r²SCAN": [0.2, 0.19]}, "top_over_the_lowest_form_eV": {"r²SCAN": 0.35}}, {"hop": 2, "between_forms": ["C", "H"], "atoms_that_move_A": [["Sn", 2.54]], "Sn_at_the_top": {"height_A": 0.67, "neighbours_A": {"Ru": [2.44, 2.47, 2.64, 2.64, 2.74, 2.86]}, "next_atom_beyond_those_A": 3.21, "Voronoi_volume_A3": 18.3, "Bader_charge_e": 0.63}, "top_over_its_two_ends_eV": {"r²SCAN": [1.46, 0.79]}, "top_over_the_lowest_form_eV": {"r²SCAN": 1.59}}, {"hop": 3, "between_forms": ["A", "I"], "atoms_that_move_A": [["Ru", 2.55]], "Ru_at_the_top": {"height_A": 1.11, "neighbours_A": {"Ru": [2.44, 2.5, 2.54, 2.71, 2.86, 2.92, 2.97], "Sn": [2.6]}, "next_atom_beyond_those_A": 3.15, "Voronoi_volume_A3": 17.1, "Bader_charge_e": -0.04}, "top_over_its_two_ends_eV": {"r²SCAN": [1.83, 0.91]}, "top_over_the_lowest_form_eV": {"r²SCAN": 1.83}}, {"hop": 4, "between_forms": ["F", "G"], "atoms_that_move_A": [["Ru", 2.77]], "Ru_at_the_top": {"height_A": 0.65, "neighbours_A": {"Ru": [2.32, 2.43, 2.53, 2.77, 2.78, 2.91, 3.0], "Sn": [2.92]}, "next_atom_beyond_those_A": 3.32, "Voronoi_volume_A3": 17.6, "Bader_charge_e": 0.08}, "top_over_its_two_ends_eV": {"r²SCAN": [1.64, 1.46]}, "top_over_the_lowest_form_eV": {"r²SCAN": 2.23}}], "lowest_route_along_[1-100]": {"hops_in_a_repeat": 16, "repeat_A": {"[1-100]": 4.68, "[11-2-3]": 5.05}, "highest_hop": 4, "migration_barrier_eV": {"r²SCAN": 2.23, "PBEsol": 2.37, "RPBE": 2.11}}, "lowest_route_along_[11-2-3]": {"hops_in_a_repeat": 10, "repeat_A": {"[1-100]": 0.0, "[11-2-3]": 5.05}, "highest_hop": 3, "migration_barrier_eV": {"r²SCAN": 1.83, "PBEsol": 1.91, "RPBE": 1.72}}}, {"defect": "Sn as an interstitial, or on a site beside an interstitial Ru atom", "not_calculated": "The learned potential put this defect's forms, and any routes that it found, over 1 eV above another's."}], "result": {"in the perfect crystal": {"carried_in_r²SCAN_by": "Sn in place of Ru, with one Ru vacancy", "activation_energy_eV": {"r²SCAN": 4.78, "PBEsol": 5.06, "RPBE": 4.44}}, "along [1-100]": {"carried_in_r²SCAN_by": "Sn in place of Ru, with one Ru vacancy", "activation_energy_eV": {"r²SCAN": 4.04, "PBEsol": 4.3, "RPBE": 3.76}}, "along [11-2-3]": {"carried_in_r²SCAN_by": "Sn in place of Ru, with one Ru vacancy", "activation_energy_eV": {"r²SCAN": 3.63, "PBEsol": 3.84, "RPBE": 3.37}}, "segregation_energy_eV_negative_if_bound": {"r²SCAN": -0.56, "PBEsol": -0.58, "RPBE": -0.53}, "easiest_top_over_the_lowest_state_in_the_perfect_crystal_eV": {"r²SCAN": 3.08, "PBEsol": 3.25, "RPBE": 2.85}, "easiest_direction_less_the_perfect_crystal_eV": {"r²SCAN": -1.15, "PBEsol": -1.22, "RPBE": -1.07}, "agreement": "The methods agree on the sign. In r²SCAN, PBEsol and RPBE the activation energy is lower along the boundary. They span 0.15 eV, or 12% of the largest.", "with_the_segregation_energy_counted": {"about": "That difference plus the segregation energy is the change in the activation energy of the flux of Sn, while it's dilute and in equilibrium with the perfect crystal. A strongly bound one soon fills its sites, and then gains less.", "easiest_direction_less_the_perfect_crystal_eV": {"r²SCAN": -1.71, "PBEsol": -1.81, "RPBE": -1.6}, "agreement": "The methods agree on the sign. In r²SCAN, PBEsol and RPBE that flux has a lower activation energy along the boundary. They span 0.21 eV, or 12% of the largest."}, "log10_rates": {"about": "The common logarithm of (kT/h) exp(−E/kT), per second, with that activation energy as E. The prefactor is assumed, and entropies and correlation are left out, so it may be off by a few powers of ten.", "at_100_C": {"easiest direction": {"r²SCAN": -36.1, "PBEsol": -39.0, "RPBE": -32.6, "spread": 6.4}, "perfect crystal": {"r²SCAN": -51.7, "PBEsol": -55.4, "RPBE": -47.1, "spread": 8.3}}, "at_400_C": {"easiest direction": {"r²SCAN": -14.0, "PBEsol": -15.6, "RPBE": -12.1, "spread": 3.5}, "perfect crystal": {"r²SCAN": -22.6, "PBEsol": -24.7, "RPBE": -20.1, "spread": 4.6}}}}, "structures": {"of": "Sn in place of Ru, with one Ru vacancy, at the boundary, relaxed in r²SCAN", "cell_A": [[9.3673, 5.0477, 0.0], [0.0, 10.0955, 0.0], [0.0, 0.0, 25.3809]], "boundary_at_z_A": 12.69, "symbols": "Ru Ru Ru Ru Ru Ru Ru Ru Ru Ru Ru Ru Ru Ru Ru Ru Ru Ru Ru Ru Ru Ru Ru Ru Ru Ru Ru Ru Ru Ru Ru Ru Ru Ru Ru Ru Ru Ru Ru Ru Ru Ru Ru Ru Ru Ru Ru Ru Ru Ru Ru Ru Ru Ru Ru Ru Ru Ru Ru Ru Ru Ru Ru Ru Ru Ru Ru Ru Ru Ru Ru Ru Ru Ru Ru Ru Ru Ru Ru Ru Ru Ru Ru Ru Ru Ru Ru Ru Ru Ru Ru Ru Ru Ru Ru Ru Ru Ru Ru Ru Ru Ru Ru Ru Ru Ru Ru Ru Ru Ru Ru Ru Ru Ru Ru Ru Ru Ru Ru Ru Ru Ru Ru Ru Ru Ru Ru Ru Ru Ru Ru Ru Ru Ru Ru Ru Ru Ru Ru Ru Ru Ru Ru Ru Ru Ru Ru Ru Ru Ru Ru Ru Ru Ru Ru Ru Ru Ru Ru Ru Ru Ru Ru Ru Ru Ru Ru Ru Ru Ru Ru Ru Ru Ru Sn", "lowest_form_A": [[0.76, 2.33, 0.0], [1.58, 4.86, 0.0], [3.11, 3.06, 1.25], [3.92, 0.54, 1.25], [3.11, 3.06, 24.13], [3.92, 0.54, 24.13], [0.76, 7.38, 0.0], [1.58, 9.9, 0.0], [3.11, 8.11, 1.25], [3.92, 5.59, 1.25], [3.11, 8.11, 24.13], [3.92, 5.59, 24.13], [5.45, 7.38, 0.0], [6.26, 9.9, 0.0], [7.79, 8.11, 1.25], [8.6, 5.59, 1.25], [7.79, 8.11, 24.13], [8.6, 5.59, 24.13], [5.45, 12.43, 0.0], [6.26, 14.95, 0.0], [7.79, 13.16, 1.25], [8.6, 10.64, 1.25], [7.79, 13.16, 24.13], [8.6, 10.64, 24.13], [1.58, 1.25, 2.32], [0.76, 3.77, 2.33], [3.91, 1.97, 3.51], [3.12, 4.5, 3.51], [1.56, 2.69, 4.63], [0.78, 0.17, 4.63], [3.9, 3.43, 5.79], [3.12, 0.91, 5.78], [0.77, 1.63, 6.91], [1.56, 4.14, 6.91], [3.12, 2.36, 8.07], [3.9, 4.88, 8.07], [0.79, 3.09, 9.2], [1.57, 0.55, 9.17], [3.93, 1.26, 10.34], [3.11, 3.82, 10.36], [0.72, 4.58, 11.44], [3.99, 2.68, 12.73], [3.16, 0.14, 12.74], [0.77, 4.5, 13.96], [3.08, 3.79, 15.02], [3.91, 1.27, 15.04], [0.81, 3.07, 16.15], [1.58, 0.56, 16.2], [3.12, 2.35, 17.3], [3.9, 4.87, 17.3], [0.78, 1.62, 18.48], [1.56, 4.14, 18.47], [3.91, 3.42, 19.59], [3.13, 0.91, 19.6], [1.56, 2.69, 20.76], [0.79, 0.17, 20.75], [3.91, 1.97, 21.88], [3.12, 4.5, 21.87], [0.76, 3.77, 23.06], [1.58, 1.25, 23.06], [1.58, 6.3, 2.32], [0.76, 8.82, 2.33], [3.9, 7.02, 3.51], [3.12, 9.54, 3.51], [1.56, 7.74, 4.62], [0.78, 5.22, 4.62], [3.9, 8.48, 5.78], [3.12, 5.95, 5.79], [0.78, 6.67, 6.91], [1.56, 9.2, 6.93], [3.12, 7.41, 8.07], [3.9, 9.93, 8.07], [0.77, 8.12, 9.18], [1.57, 5.59, 9.19], [3.92, 6.32, 10.37], [3.1, 8.83, 10.36], [1.58, 7.03, 11.45], [0.78, 9.51, 11.47], [3.94, 7.73, 12.7], [3.1, 5.22, 12.7], [1.58, 7.03, 13.95], [0.82, 9.56, 13.92], [3.11, 8.83, 15.03], [3.91, 6.3, 15.03], [0.78, 8.13, 16.19], [1.57, 5.59, 16.19], [3.13, 7.4, 17.32], [3.91, 9.92, 17.33], [0.79, 6.67, 18.47], [1.57, 9.19, 18.45], [3.91, 8.47, 19.6], [3.12, 5.94, 19.59], [1.56, 7.74, 20.76], [0.78, 5.22, 20.76], [3.91, 7.02, 21.87], [3.12, 9.54, 21.87], [0.76, 8.82, 23.06], [1.58, 6.3, 23.06], [6.26, 6.3, 2.32], [5.45, 8.82, 2.33], [8.59, 7.02, 3.51], [7.8, 9.54, 3.51], [6.24, 7.74, 4.63], [5.46, 5.22, 4.62], [8.59, 8.48, 5.79], [7.8, 5.96, 5.79], [5.46, 6.67, 6.91], [6.25, 9.19, 6.91], [7.8, 7.41, 8.06], [8.59, 9.93, 8.06], [5.46, 8.12, 9.19], [6.27, 5.6, 9.19], [8.56, 6.31, 10.36], [7.78, 8.86, 10.36], [6.26, 7.04, 11.44], [5.44, 9.55, 11.45], [8.5, 7.79, 12.71], [7.78, 5.24, 12.7], [6.26, 7.03, 13.95], [5.45, 9.54, 13.95], [7.8, 8.84, 15.03], [8.61, 6.31, 15.03], [5.46, 8.12, 16.2], [6.29, 5.6, 16.19], [7.82, 7.4, 17.32], [8.6, 9.91, 17.32], [5.47, 6.66, 18.47], [6.25, 9.19, 18.47], [8.59, 8.47, 19.6], [7.81, 5.95, 19.6], [6.24, 7.74, 20.76], [5.46, 5.21, 20.76], [8.6, 7.02, 21.88], [7.8, 9.54, 21.87], [5.45, 8.82, 23.06], [6.27, 6.3, 23.06], [6.26, 11.34, 2.32], [5.45, 13.87, 2.33], [8.59, 12.07, 3.51], [7.8, 14.59, 3.5], [6.24, 12.79, 4.62], [5.46, 10.27, 4.62], [8.59, 13.53, 5.78], [7.8, 11.01, 5.79], [5.46, 11.72, 6.91], [6.24, 14.24, 6.91], [7.8, 12.45, 8.07], [8.59, 14.98, 8.07], [5.45, 13.18, 9.19], [6.23, 10.65, 9.2], [8.59, 11.38, 10.36], [7.79, 13.9, 10.37], [6.25, 12.09, 11.44], [5.46, 14.61, 11.45], [8.59, 12.81, 12.71], [7.76, 10.3, 12.69], [6.28, 12.09, 13.95], [5.47, 14.61, 13.94], [7.8, 13.88, 15.03], [8.62, 11.35, 15.01], [5.47, 13.18, 16.2], [6.23, 10.64, 16.18], [7.81, 12.43, 17.31], [8.59, 14.97, 17.32], [5.47, 11.71, 18.48], [6.25, 14.23, 18.48], [8.59, 13.52, 19.6], [7.81, 11.0, 19.6], [6.25, 12.79, 20.76], [5.47, 10.26, 20.76], [8.59, 12.07, 21.87], [7.8, 14.59, 21.88], [5.45, 13.87, 23.06], [6.26, 11.34, 23.06], [1.51, 2.02, 11.86]], "top_of_the_easiest_route_A": [[0.76, 2.33, 0.0], [1.58, 4.86, 0.0], [3.11, 3.06, 1.25], [3.92, 0.54, 1.25], [3.11, 3.06, 24.13], [3.92, 0.54, 24.13], [0.76, 7.38, 0.0], [1.58, 9.9, 0.0], [3.11, 8.11, 1.25], [3.92, 5.59, 1.25], [3.11, 8.11, 24.13], [3.92, 5.59, 24.13], [5.45, 7.38, 0.0], [6.26, 9.9, 0.0], [7.79, 8.11, 1.25], [8.6, 5.59, 1.25], [7.79, 8.11, 24.13], [8.6, 5.59, 24.13], [5.45, 12.43, 0.0], [6.26, 14.95, 0.0], [7.79, 13.16, 1.25], [8.6, 10.64, 1.25], [7.79, 13.16, 24.13], [8.6, 10.64, 24.13], [1.58, 1.25, 2.32], [0.76, 3.77, 2.33], [3.9, 1.97, 3.5], [3.11, 4.49, 3.51], [1.55, 2.68, 4.63], [0.77, 0.16, 4.62], [3.89, 3.42, 5.79], [3.11, 0.9, 5.78], [0.76, 1.62, 6.9], [1.54, 4.14, 6.9], [3.1, 2.35, 8.07], [3.88, 4.87, 8.06], [0.74, 3.1, 9.18], [1.56, 0.5, 9.13], [3.94, 1.24, 10.33], [3.12, 3.82, 10.34], [0.73, 4.55, 11.56], [3.94, 2.72, 12.76], [3.14, 0.14, 12.75], [1.3, 3.13, 13.8], [3.22, 3.86, 15.12], [3.92, 1.28, 15.04], [0.79, 3.1, 16.25], [1.59, 0.56, 16.2], [3.14, 2.35, 17.32], [3.94, 4.89, 17.36], [0.8, 1.63, 18.46], [1.58, 4.15, 18.5], [3.92, 3.44, 19.6], [3.14, 0.92, 19.6], [1.57, 2.7, 20.76], [0.8, 0.17, 20.75], [3.92, 1.97, 21.88], [3.13, 4.5, 21.88], [0.77, 3.78, 23.06], [1.58, 1.25, 23.06], [1.58, 6.29, 2.32], [0.76, 8.82, 2.32], [3.9, 7.02, 3.51], [3.11, 9.54, 3.51], [1.55, 7.74, 4.62], [0.77, 5.21, 4.62], [3.89, 8.47, 5.78], [3.1, 5.94, 5.79], [0.77, 6.66, 6.91], [1.54, 9.18, 6.92], [3.1, 7.39, 8.07], [3.88, 9.92, 8.07], [0.76, 8.09, 9.18], [1.53, 5.56, 9.23], [3.9, 6.32, 10.37], [3.08, 8.81, 10.37], [1.56, 7.01, 11.45], [0.74, 9.45, 11.45], [3.93, 7.73, 12.7], [3.08, 5.18, 12.71], [1.56, 7.0, 13.96], [0.83, 9.55, 13.92], [3.1, 8.83, 15.02], [3.93, 6.34, 15.02], [0.79, 8.12, 16.18], [1.57, 5.6, 16.16], [3.14, 7.4, 17.32], [3.93, 9.92, 17.32], [0.8, 6.67, 18.46], [1.58, 9.21, 18.44], [3.92, 8.48, 19.6], [3.14, 5.97, 19.6], [1.57, 7.74, 20.76], [0.79, 5.22, 20.76], [3.92, 7.03, 21.88], [3.13, 9.55, 21.87], [0.77, 8.82, 23.06], [1.58, 6.3, 23.06], [6.26, 6.3, 2.32], [5.44, 8.82, 2.32], [8.58, 7.02, 3.51], [7.8, 9.54, 3.51], [6.23, 7.73, 4.62], [5.45, 5.21, 4.62], [8.57, 8.47, 5.78], [7.79, 5.94, 5.79], [5.45, 6.66, 6.9], [6.23, 9.18, 6.9], [7.78, 7.4, 8.06], [8.56, 9.92, 8.06], [5.44, 8.11, 9.18], [6.24, 5.58, 9.19], [8.51, 6.29, 10.34], [7.76, 8.84, 10.35], [6.22, 7.01, 11.43], [5.43, 9.54, 11.45], [8.44, 7.77, 12.65], [7.77, 5.23, 12.68], [6.28, 7.04, 13.94], [5.45, 9.55, 13.94], [7.84, 8.87, 15.02], [8.66, 6.34, 14.98], [5.51, 8.13, 16.18], [6.3, 5.62, 16.19], [7.84, 7.42, 17.31], [8.61, 9.93, 17.31], [5.48, 6.68, 18.47], [6.27, 9.2, 18.48], [8.6, 8.49, 19.6], [7.82, 5.96, 19.6], [6.26, 7.74, 20.76], [5.48, 5.22, 20.76], [8.6, 7.02, 21.88], [7.81, 9.55, 21.88], [5.45, 8.82, 23.06], [6.27, 6.3, 23.06], [6.26, 11.34, 2.32], [5.44, 13.86, 2.32], [8.58, 12.06, 3.5], [7.79, 14.59, 3.5], [6.24, 12.78, 4.62], [5.46, 10.26, 4.62], [8.57, 13.52, 5.78], [7.79, 11.0, 5.78], [5.44, 11.71, 6.9], [6.23, 14.22, 6.9], [7.79, 12.43, 8.07], [8.57, 14.97, 8.07], [5.43, 13.16, 9.18], [6.22, 10.64, 9.19], [8.58, 11.36, 10.37], [7.76, 13.87, 10.37], [6.22, 12.06, 11.45], [5.42, 14.59, 11.46], [8.59, 12.79, 12.72], [7.74, 10.29, 12.68], [6.27, 12.1, 13.95], [5.48, 14.62, 13.95], [7.82, 13.9, 15.02], [8.64, 11.38, 15.01], [5.48, 13.18, 16.2], [6.24, 10.66, 16.18], [7.83, 12.45, 17.31], [8.61, 14.99, 17.31], [5.48, 11.72, 18.48], [6.27, 14.24, 18.48], [8.61, 13.52, 19.59], [7.82, 11.01, 19.59], [6.26, 12.79, 20.76], [5.47, 10.27, 20.76], [8.6, 12.08, 21.87], [7.82, 14.6, 21.87], [5.45, 13.87, 23.05], [6.27, 11.35, 23.06], [1.52, 1.9, 11.52]]}, "run_times": ["search for forms and paths on the learned potential PET-MAD, 14 runs (95 to 176 atoms): 2 to 2,326 s each on 8 vCPUs (AMD EPYC, Intel Xeon).", "search for forms and paths on the learned potential PET-MAD, 2 runs (175 to 177 atoms): 1,315 to 8,743 s each on 16 vCPUs (AMD EPYC).", "force constants on the learned potential PET-MAD, from which DFT's optimiser starts, 9 runs (175 to 176 atoms): 48 to 199 s each on 8 vCPUs (AMD EPYC, Intel Xeon).", "r²SCAN relaxations of forms, paths and saddles in the DFT code, 10 runs (175 to 176 atoms): 12 to 101 s each on one H100.", "r²SCAN single point, with a search for lower electronic states, in the DFT code, 14 runs (175 to 176 atoms): 62 to 85 s each on one H100.", "PBEsol stresses of the perfect crystal, for its lattice, in the DFT code (2 atoms): 13 s on 16 vCPUs (AMD EPYC).", "PBEsol single point, with a search for lower electronic states, in the DFT code, 4 runs (175 to 176 atoms): 27 to 30 s each on one H100.", "RPBE stresses of the perfect crystal, for its lattice, in the DFT code (2 atoms): 13 s on 16 vCPUs (AMD EPYC).", "RPBE single point, with a search for lower electronic states, in the DFT code, 5 runs (175 to 176 atoms): 27 to 30 s each on one H100.", "r²SCAN single point, with a search for lower electronic states, in the DFT code (176 atoms): 61 s on one H200.", "PBEsol single point, with a search for lower electronic states, in the DFT code (176 atoms): 31 s on one H200.", "r²SCAN relaxations of forms, paths and saddles in the DFT code, 7 runs (95 to 96 atoms): 186 to 568 s each on 8 vCPUs (AMD EPYC, AMD EPYC 9755).", "r²SCAN single point, with a search for lower electronic states, in the DFT code, 7 runs (95 to 96 atoms): 676 to 1,143 s each on 8 vCPUs (AMD EPYC, AMD EPYC 9755).", "PBEsol single point, with a search for lower electronic states, in the DFT code, 5 runs (95 to 96 atoms): 238 to 513 s each on 8 vCPUs (AMD EPYC, AMD EPYC 9755).", "RPBE single point, with a search for lower electronic states, in the DFT code, 5 runs (95 to 96 atoms): 251 to 523 s each on 8 vCPUs (AMD EPYC, AMD EPYC 9755)."]}